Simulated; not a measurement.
{"material": "I4/mmm ZrH₂(101) on I4₁/amd HfSiO₄(100)", "family": "metals on semiconductors and insulators", "design": {"substrate": "HfSiO4", "film": "ZrH2", "fit": 1}, "method": "One abrupt interface between two stoichiometric slabs in vacuum, at 0 K, with the film strained to the substrate. Indices are on the axes of each space group's standard setting. Each crystal was relaxed beforehand in r²SCAN+rVV10 in VASP. The learned potential PET-MAD ranked its faces and endings, and with D3 chose the arrangement, and but for magnetic metals and some other magnets set the film's thinning and inner displacements and each slab's far face, which DFT holds as they are. r²SCAN+rVV10 in our DFT code (PAW, 480 eV, dipole correction) relaxed up to 6 Å on each side of the interface, and the same atoms of each slab alone, for up to three pairs of endings. The values are those of the pair with the highest work of separation less the cost of its two cuts, which is the potential's less what the bare slabs gain in DFT. Band edges are those of the unstrained bulk crystals in HSE06, plus any spin–orbit shift from r²SCAN in VASP, lined up by the atoms' potentials in each slab's middle, and followed to the interface along any field there.", "check_against_measurements": {"summary": "The barriers were compared with published measurements on 249 pairs, whatever face was measured and with a pair's two barriers related by its measured gap, and were 0.45 eV off for electrons and 0.53 for holes (root mean square), with the largest misses on wide gaps. Their differences between two substrates under one metal beat predicting none, though for electrons only narrowly without the gaps of over 5 eV, but those between two metals on one substrate didn't: they were 0.44 eV off against 0.38, though 70% of those measured at 0.2 eV or more had the right sign. The works were compared with those of 62 pairs, mostly from liquid drops on ceramics or glass and then raised by 28% (the median by which the solid metals' calculated surface energies exceed their liquids' measured surface tensions), and were 0.76 J/m² too high on average, most of all on nitrides, SiC and diamond, and their differences were worse than predicting none (1.04 against 0.54 J/m²). The dipole is unchecked. Where two metals' barriers were calculated to differ by 0.65 eV or more, the measured difference was typically a third of that, so a ranking of metals is the calculation's, and may not hold in real contacts. The 25 electron barriers that were calculated at 0.6 eV or less, with 1.5 eV or more for holes, were 0.5 eV too low on average. About a fifth of the library was added after this comparison: most of its magnets, ordered alloys and semimetals, every crystal of over 24 atoms, and those with Pr, Nd or a noble gas. Eleven electron barriers with those metals, seven of them Cr's, were then 0.77 eV off, or 0.43 without Cr on BN, which was 2.2 eV too low. Three more were stopped unfinished.", "properties": {"electron barrier": {"bar": "missed, with an error in a change of substrate of 0.63 eV, against a bar of 0.40 and 1.31 for predicting no change", "least_change_taken_as_resolved": "0.65 eV"}, "hole barrier": {"bar": "missed, with an error in a change of substrate of 0.80 eV, against a bar of 0.40 and 1.71 for predicting no change", "least_change_taken_as_resolved": "0.8 eV"}}, "failed": {"a barrier's change between two metals on one substrate": "an error of 0.44 eV, against a bar of 0.40 and 0.38 for predicting no change", "work of separation": "an error in a change of 1.04 J/m², against a bar of 0.45 and 0.54 for predicting no change"}}, "known_limit": "Against measurements of liquid metals on crystals with a gap, this method's works of separation did worse than predicting no change. They are those of ideal, clean faces, and can be many times the measured ones, above all on diamond, SiC and nitrides.", "warnings": ["Nothing tests how far the two crystals would react in time, or whether this interface could be grown. Other faces, endings or oxygen contents can give very different values."], "substrate": {"formula": "HfSiO4", "space_group": "I4_1/amd", "lattice_lengths_A": [6.557, 6.557, 5.963], "face": "(100)", "cells_in_the_ending": 1, "outer_planes_before_relaxing": "O₂, Hf₂Si₂O₄ at 1.2 Å, O₂ at 2.4 Å", "on_the_relaxed_bare_face": "each element's outermost atom lies at a depth of 0.0 Å for O, 1.1 Å for Si and 1.2 Å for Hf", "hse06_gap_eV": 7.29, "r2scan_rvv10_gap_without_spin_orbit_coupling_eV": 6.06, "spin_orbit_coupling_included": true, "bare_ionisation_energy_eV": 9.15, "bare_electron_affinity_eV": 1.86}, "film": {"formula": "ZrH2", "space_group": "I4/mmm", "lattice_lengths_A": [3.508, 3.508, 4.443], "face": "(101)", "cells_in_the_ending": 1, "outer_planes_before_relaxing": "H, Zr at 0.7 Å, H at 1.4 Å, H at 2.8 Å", "on_the_relaxed_bare_face": "each element's outermost atom lies at a depth of 0.0 Å for H and 0.9 Å for Zr", "note": "The lattice lengths are the unstrained crystal's, and the bare levels the strained film's.", "bare_work_function_eV": 3.8}, "fit": "4 cells of ZrH₂(101) on 1 of HfSiO₄(100), with [1-3-1] along [001], in 39.1 Å² and 120 atoms; the film is strained by +2.4% and −3.9% in the plane and +0.9% along its normal", "values": {"electron_barrier_eV": 2.19, "hole_barrier_eV": 5.1, "work_of_separation_J_per_m2": 1.29, "shortest_distance_across_A": 2.1, "interface_dipole_eV": -0.25}, "standard_errors": {}, "definitions": {"electron_barrier_eV": "The substrate's conduction edge less the Fermi level.", "hole_barrier_eV": "The Fermi level less the substrate's valence edge.", "work_of_separation_J_per_m2": "The energy to part the interface into two relaxed slabs, with the film still strained.", "shortest_distance_across_A": "The shortest distance between an atom of the substrate and one of the film.", "interface_dipole_eV": "How far joining raises the film's levels against the substrate's, from where a common vacuum level puts them."}, "search": ["the learned potential PET-MAD, with D3's dispersion, relaxed 32 placings, and has a work of separation of 1.27 J/m² for this one", "HfSiO₄ ends, before relaxing and in one cell of its face, in O₂, Hf₂Si₂O₄ at 1.2 Å, O₂ at 2.4 Å", "ZrH₂ ends, before relaxing and in one cell of its face, in H, Zr at 0.7 Å, H at 1.4 Å, H at 2.8 Å"], "other_endings": [], "bonding": "shortest distance across 2.10 Å (H–Hf, the film's atom first); contacts within 1.17 times their covalent radii and 0.7 Å of both atoms' shortest: H–Hf 2.6 per nm² at 2.10 Å, Zr–O 5.1 per nm² at 2.15–2.20 Å, Zr–Hf 5.1 per nm² at 3.88 Å", "structure": {"cell_A": [[5.963, 0.0, 0.0], [0.0, 6.557, 0.0], [0.0, 0.0, 44.8]], "symbols": "O O Hf Hf Si Si O O O O O O O O Hf Hf Si Si O O O O O O O O Hf Hf Si Si O O O O O O O O Hf Hf Si Si O O O O O O O O Hf Hf Si Si O O O O O O O O Hf Hf Si Si O O O O O O H Zr H H Zr H H Zr H H Zr H H Zr H H Zr H H Zr H H Zr H H Zr H H Zr H H Zr H H Zr H H Zr H H Zr H H Zr H H Zr H", "substrate_atoms": 72, "positions_from_the_learned_potential_A": [[4.72, 3.28, 7.28], [5.71, 0.0, 7.28], [1.42, 6.56, 8.52], [3.05, 3.28, 8.52], [5.93, 3.28, 8.34], [4.51, 6.55, 8.34], [1.11, 2.09, 8.33], [3.36, 1.18, 8.34], [1.11, 4.46, 8.33], [3.36, 5.37, 8.33], [5.49, 6.56, 9.69], [4.95, 3.28, 9.69], [1.88, 6.56, 10.54], [2.59, 3.28, 10.53], [4.49, 3.28, 11.74], [5.94, 6.56, 11.74], [2.97, 6.56, 11.75], [1.5, 3.28, 11.75], [4.04, 5.34, 11.75], [0.43, 4.49, 11.75], [4.04, 1.21, 11.75], [0.43, 2.06, 11.75], [2.57, 3.28, 12.96], [1.9, 6.56, 12.96], [4.89, 3.28, 13.81], [5.55, 6.56, 13.81], [1.49, 6.56, 15.03], [2.98, 3.28, 15.03], [0.0, 3.28, 15.03], [4.47, 6.56, 15.03], [1.08, 2.07, 15.03], [3.4, 1.21, 15.03], [1.08, 4.49, 15.03], [3.4, 5.34, 15.03], [5.55, 0.0, 16.24], [4.89, 3.28, 16.24], [1.9, 6.56, 17.09], [2.57, 3.28, 17.09], [4.47, 3.28, 18.31], [0.0, 6.56, 18.31], [2.98, 6.56, 18.31], [1.49, 3.28, 18.31], [4.06, 5.34, 18.31], [0.41, 4.49, 18.31], [4.06, 1.21, 18.31], [0.41, 2.07, 18.31], [2.57, 3.28, 19.52], [1.9, 6.56, 19.52], [4.89, 3.28, 20.37], [5.55, 6.56, 20.37], [1.51, 0.0, 21.54], [2.97, 3.28, 21.53], [0.01, 3.28, 21.56], [4.48, 6.56, 21.58], [1.07, 2.07, 21.59], [3.41, 1.21, 21.61], [1.07, 4.49, 21.59], [3.41, 5.34, 21.61], [5.56, 0.0, 22.81], [4.9, 3.28, 22.8], [1.92, 6.55, 23.67], [2.54, 3.28, 23.65], [4.46, 3.28, 24.78], [0.05, 6.56, 24.83], [3.01, 6.56, 24.88], [1.52, 3.28, 24.91], [4.1, 5.35, 24.86], [0.41, 4.48, 24.96], [4.1, 1.21, 24.86], [0.41, 2.08, 24.96], [2.66, 3.28, 26.04], [1.95, 0.0, 26.1], [3.61, 0.08, 37.52], [4.63, 4.99, 36.66], [2.72, 1.71, 35.99], [4.95, 4.97, 34.64], [3.04, 1.69, 33.87], [4.08, 0.03, 33.16], [3.24, 1.66, 31.8], [4.28, 0.02, 31.11], [5.33, 4.94, 30.37], [4.4, 0.0, 29.02], [2.49, 0.0, 28.25], [3.59, 1.63, 27.62], [3.61, 3.36, 37.52], [4.63, 1.72, 36.66], [2.72, 4.99, 35.99], [4.95, 1.69, 34.64], [3.04, 4.97, 33.87], [4.08, 3.31, 33.16], [3.24, 4.94, 31.8], [4.28, 3.3, 31.11], [5.33, 1.66, 30.36], [4.45, 3.28, 29.01], [2.54, 3.28, 28.24], [3.6, 4.94, 27.62], [0.63, 1.72, 37.52], [1.65, 0.08, 36.66], [5.7, 3.35, 35.99], [1.97, 0.05, 34.64], [0.06, 3.33, 33.87], [1.1, 1.67, 33.16], [0.26, 3.3, 31.79], [1.31, 1.66, 31.09], [2.35, 0.02, 30.35], [1.47, 1.65, 28.94], [5.48, 1.63, 28.33], [0.49, 3.28, 27.55], [0.63, 5.0, 37.52], [1.65, 3.36, 36.66], [5.7, 0.07, 35.99], [1.97, 3.33, 34.64], [0.06, 0.05, 33.87], [1.1, 4.95, 33.16], [0.26, 0.02, 31.79], [1.31, 4.94, 31.09], [2.35, 3.3, 30.36], [1.48, 4.92, 28.94], [5.49, 4.92, 28.34], [5.57, 0.0, 26.91]], "relaxed_positions_A": [[4.72, 3.28, 7.28], [5.71, 0.0, 7.28], [1.42, 6.56, 8.52], [3.05, 3.28, 8.52], [5.93, 3.28, 8.34], [4.51, 6.55, 8.34], [1.11, 2.09, 8.33], [3.36, 1.18, 8.34], [1.11, 4.46, 8.33], [3.36, 5.37, 8.33], [5.49, 6.56, 9.69], [4.95, 3.28, 9.69], [1.88, 6.56, 10.54], [2.59, 3.28, 10.53], [4.49, 3.28, 11.74], [5.94, 6.56, 11.74], [2.97, 6.56, 11.75], [1.5, 3.28, 11.75], [4.04, 5.34, 11.75], [0.43, 4.49, 11.75], [4.04, 1.21, 11.75], [0.43, 2.06, 11.75], [2.57, 3.28, 12.96], [1.9, 6.56, 12.96], [4.89, 3.28, 13.81], [5.55, 6.56, 13.81], [1.49, 6.56, 15.03], [2.98, 3.28, 15.03], [0.0, 3.28, 15.03], [4.47, 6.56, 15.03], [1.08, 2.07, 15.03], [3.4, 1.21, 15.03], [1.08, 4.49, 15.03], [3.4, 5.34, 15.03], [5.55, 0.0, 16.24], [4.89, 3.28, 16.24], [1.9, 6.56, 17.09], [2.57, 3.28, 17.09], [4.47, 3.28, 18.31], [0.0, 6.56, 18.31], [2.98, 6.56, 18.31], [1.49, 3.28, 18.31], [4.06, 5.34, 18.31], [0.41, 4.49, 18.31], [4.06, 1.21, 18.31], [0.41, 2.07, 18.31], [2.57, 3.28, 19.52], [1.9, 6.56, 19.52], [4.89, 3.28, 20.37], [5.55, 6.56, 20.37], [1.49, 0.0, 21.58], [2.98, 3.28, 21.59], [-0.0, 3.28, 21.59], [4.48, 6.56, 21.59], [1.07, 2.06, 21.58], [3.4, 1.21, 21.59], [1.07, 4.49, 21.58], [3.4, 5.34, 21.59], [5.56, 0.0, 22.8], [4.89, 3.28, 22.81], [1.91, 6.56, 23.65], [2.52, 3.28, 23.63], [4.44, 3.28, 24.89], [0.04, 6.56, 24.84], [3.0, 6.56, 24.86], [1.48, 3.28, 24.88], [4.09, 5.35, 24.83], [0.4, 4.49, 24.94], [4.09, 1.21, 24.83], [0.4, 2.07, 24.94], [2.61, 3.28, 26.02], [1.95, 0.0, 26.08], [3.53, 0.07, 37.5], [4.55, 4.99, 36.64], [2.63, 1.71, 35.97], [4.87, 4.96, 34.62], [2.95, 1.68, 33.85], [4.0, 0.03, 33.14], [3.22, 1.66, 31.77], [4.28, 0.02, 31.07], [5.33, 4.94, 30.31], [4.4, 0.0, 28.98], [2.47, 0.0, 28.22], [3.58, 1.58, 27.54], [3.53, 3.35, 37.5], [4.55, 1.71, 36.64], [2.63, 4.98, 35.97], [4.87, 1.68, 34.62], [2.95, 4.96, 33.85], [4.0, 3.31, 33.14], [3.22, 4.94, 31.77], [4.28, 3.29, 31.07], [5.33, 1.65, 30.31], [4.48, 3.28, 29.0], [2.59, 3.28, 28.18], [3.58, 4.98, 27.54], [0.55, 1.71, 37.5], [1.57, 0.07, 36.64], [5.61, 3.34, 35.97], [1.88, 0.04, 34.62], [-0.03, 3.32, 33.85], [1.01, 1.67, 33.14], [0.24, 3.3, 31.76], [1.31, 1.66, 31.05], [2.34, 0.01, 30.32], [1.47, 1.66, 28.87], [5.47, 1.65, 28.26], [0.57, 3.28, 27.55], [0.55, 4.99, 37.5], [1.57, 3.35, 36.64], [5.61, 0.07, 35.97], [1.88, 3.32, 34.62], [-0.03, 0.04, 33.85], [1.01, 4.94, 33.14], [0.25, 0.02, 31.76], [1.31, 4.93, 31.05], [2.36, 3.29, 30.32], [1.47, 4.91, 28.87], [5.46, 4.92, 28.26], [5.57, 0.0, 26.9]], "largest_force_eV_per_A": 0.056}, "run_times": ["structure search with the learned potential PET-MAD and D3 (120 atoms): 332 s on 16 vCPUs (AMD EPYC).", "r²SCAN+rVV10 potentials and edges of a bulk crystal in our DFT code (12 atoms): 7 s on 16 vCPUs (AMD EPYC).", "HSE06 band edges of a bulk crystal in our DFT code (12 atoms): 29 s on 16 vCPUs (Intel Xeon).", "r²SCAN+rVV10 relaxation of a slab in our DFT code, 3 runs (48 to 120 atoms): 49 to 408 s each on 16 vCPUs (AMD EPYC).", "r²SCAN+rVV10 single point of a slab in our DFT code, 3 runs (48 to 120 atoms): 36 to 246 s each on 16 vCPUs (AMD EPYC, Intel Xeon)."]}